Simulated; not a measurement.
{"title": "Ordered monolayers of R–PO(OH)₂ (R = 12,12,12-trifluorododecyl) on bare Cu₂O(111)", "method": "Plane-wave PAW DFT in VASP 6.6.1, at 0 K with no vibrations. rev-vdW-DF2 relaxed the structures, and r²SCAN+rVV10, optB88-vdW and BEEF-vdW are single points on those. The three vdW-DFs use VASP's recommended PAW datasets at 500 eV, and r²SCAN+rVV10 harder ones at 600 eV. The single points have real-space projectors, a dipole correction and on a metal a finer mesh of k-points than the relaxations. Smearing is Gaussian, of 0.15 eV on a metal and otherwise 0.03, and energies are extrapolated to none. At each density, rigid molecules with extended chains were packed from random starts, the learned potential PET-MAD-S with D3 relaxed and varied the best of those, and DFT relaxed the lowest few. The free molecule is the lowest of up to four conformers, with its chain extended. A second search on the potential began from the lowest arrangements of the heads and their protons that it had found with ethyl tails.", "known_errors": "This kind of calculation missed our marks against measured monolayers, each of which was compared at its measured density, or else at the one with the lowest energy per molecule. For 33 layers the change of work function was off by 0.5 to 0.6 eV (69 to 87%, by the functional), mostly too negative, which is about as poor as guessing one value. Only 8 of those were measured from a clean face, and there rev-vdW-DF2 was off by 0.4 eV (56%). The tilts of 22 were off by 23° (109%), mostly too large. The thicknesses of 13 were off by 18%, and the densities of 18 by 19%, both mostly too small. The energies are unchecked. A second, harder search of 55 random layers found a packing over 0.1 eV lower for 3 of them, by up to 0.3 eV (16%). It moved their changes of work function, which depend strongly on the packing, by about 0.14 eV (12%) on average, and by up to 1.6 eV. Finer k-points moved 16 layers' energies by at most 0.02 eV (0.3% on average). The layer is a perfect crystal with at most three molecules in its cell, on a flat face. So small a cell can space the heads unevenly, which overstates a layer's crowding. A real layer has disordered chains, domains and pinholes, and may rebuild the face, as thiolates do on Cu, Ag and Au by binding adatoms. The search started from the stated form of the head, with acidic protons free to move, so another form may be lower. No barrier to forming the layer, or to its falling apart, was calculated. The energies leave out the entropy that a gas loses on binding, and any solvent, so they don't by themselves say which density forms. ", "face": {"name": "bare Cu₂O(111)", "made": "The slab was cut from the bulk crystal, with 4 trilayers, of which the lowest 2 are held. Its back is bare and relaxed. It keeps the lattice constants of r²SCAN+rVV10, and was relaxed again in each layer's own cell.", "reference": "In some cells the clean face takes another form, which in rev-vdW-DF2 lowers its energy by 0.13 eV per nm², and changes its work function by -0.13 eV. The energies and changes of work function all count from that form, whose gain per area and vacuum level are from runs in one such cell.", "caveat": "This is the stoichiometric face, whose singly bonded Cu have sunk sideways, 1.6 Å from their sites, and move easily. A face without them may be more stable, and wasn't tried."}, "molecule": {"formula": "C₁₂H₂₄F₃O₃P", "smiles": "OP(=O)(O)CCCCCCCCCCCC(F)(F)F", "R": "12,12,12-trifluorododecyl"}, "equation": "R–PO(OH)₂ → RPO₃H* + H*", "notation": "* marks what is on the face, and a negative energy is downhill from the clean face and the gas. The H* is on one of the face's anions. A tilt is from the face's normal, and the thickness runs from the clean face's highest atom to each molecule's highest, both other than H, and is averaged over the cell's molecules. The change of work function is that of the vacuum level over the face, against that under the slab. It leaves out band bending.", "layers": [{"molecules_per_nm²": 3.23, "area_per_molecule_Å²": 31.0, "molecules_in_the_cell": 1, "k_points": "3×3", "energy_of_the_equation_per_molecule_eV": {"rev-vdW-DF2": -3.09, "r²SCAN+rVV10": -3.25, "optB88-vdW": -3.62, "BEEF-vdW": -2.83}, "energy_per_area_in_rev-vdW-DF2_eV_per_nm²": -10.0, "change_of_work_function_eV": {"rev-vdW-DF2": 0.13, "r²SCAN+rVV10": 0.15, "optB88-vdW": 0.14, "BEEF-vdW": 0.27}, "tilt_of_each_tail_degrees": [51], "thickness_Å": 13.5, "gauche_bonds_within_the_cell's_tails": 0, "each_molecule's_bonds_to_the_face_Å": ["O–Cu 1.85"], "packings_relaxed_with_the_potential": 237, "DFT's_other_packings_above_it_eV_per_molecule": [0.06, 0.31], "notes_on_the_results": {"doubts": ["One of the face's Cu has moved by 1.3 Å under the layer, and the values include that change of the face."]}}, {"molecules_per_nm²": 2.15, "area_per_molecule_Å²": 46.5, "molecules_in_the_cell": 2, "k_points": "2×2", "energy_of_the_equation_per_molecule_eV": {"rev-vdW-DF2": -3.09, "r²SCAN+rVV10": -3.4, "optB88-vdW": -3.56, "BEEF-vdW": -2.56}, "energy_per_area_in_rev-vdW-DF2_eV_per_nm²": -6.6, "change_of_work_function_eV": {"rev-vdW-DF2": -0.09, "r²SCAN+rVV10": -0.06, "optB88-vdW": -0.09, "BEEF-vdW": 0.02}, "tilt_of_each_tail_degrees": [67, 68], "thickness_Å": 9.6, "gauche_bonds_within_the_cell's_tails": 0, "each_molecule's_bonds_to_the_face_Å": ["O–Cu 1.83", "O–Cu 1.85, O–Cu 2.04, O–Cu 2.05"], "packings_relaxed_with_the_potential": 480, "DFT's_other_packings_above_it_eV_per_molecule": [0.2, 0.28], "doubts": ["Some of these results are doubtful; see the notes after them."], "notes_on_the_results": {"doubts": ["A proton has passed between the cell's heads, which hold 0 and 2 acidic H, so the equation gives only their average form.", "Protons have made water of 1 of the face's own O in each cell, which stays in the layer.", "One of the face's O has moved by 3.6 Å under the layer, and the values include that change of the face."]}}], "between_the_densities": {"molecules_per_nm²_with_the_lowest_energy_per_molecule": {"rev-vdW-DF2": 2.15, "r²SCAN+rVV10": 2.15, "optB88-vdW": 3.23, "BEEF-vdW": 3.23}, "one_density_is_within_0.05_eV_of_the_lowest_in_every_method": false, "energy_of_each_added_molecule_eV": {"from 2.15 to 3.23 per nm²": {"rev-vdW-DF2": -3.1, "r²SCAN+rVV10": -3.0, "optB88-vdW": -3.7, "BEEF-vdW": -3.4}}, "note": "An added molecule's energy is a small difference between two layers, which magnifies their errors several times."}, "structure_of_one_layer": {"molecules_per_nm²": 3.23, "cell_Å": [[2.991, -5.181, 0.0], [2.991, 5.181, 0.0], [0.0, 0.0, 48.0]], "atoms_Å": ["O 3.50 1.74 1.00 held", "Cu 0.98 -0.50 2.22 held", "Cu 2.12 2.66 1.72 held", "Cu 1.95 -2.58 1.63 held", "Cu 3.38 0.08 1.69 held", "O 3.50 -1.71 2.11 held", "O 2.84 -4.79 3.47 held", "Cu 3.04 -1.50 3.91 held", "Cu 4.33 1.22 4.16 held", "Cu 1.33 1.23 4.21 held", "Cu 2.77 3.87 4.25 held", "O 2.84 2.11 4.84 held", "O 2.76 -1.36 5.78", "Cu 2.82 2.09 6.67", "Cu 1.29 -0.49 6.54", "Cu 4.25 -0.50 6.55", "Cu 2.77 -3.06 6.56", "O 5.76 0.38 7.25", "O 2.78 2.06 8.51", "Cu 2.72 5.43 9.11", "Cu 4.21 -2.24 8.97", "Cu 4.29 2.93 9.10", "Cu 2.75 0.26 8.91", "O 2.78 -1.38 9.80", "O 0.56 4.41 12.06", "P 1.82 5.27 12.12", "O 2.80 5.20 10.94", "O 1.30 6.80 12.28", "C 2.77 4.88 13.61", "C 3.88 5.89 13.92", "C 4.70 5.47 15.14", "C 5.74 6.52 15.55", "C 6.58 6.11 16.75", "C 7.65 7.13 17.13", "C 8.50 6.72 18.34", "C 9.57 7.74 18.72", "C 10.37 7.32 19.96", "C 11.38 8.37 20.40", "C 12.14 7.92 21.66", "C 13.11 8.95 22.17", "F 13.80 8.51 23.27", "F 14.06 9.30 21.23", "F 12.50 10.12 22.54", "H 2.02 7.46 12.18", "H 3.18 3.87 13.45", "H 2.05 4.81 14.44", "H 4.55 5.98 13.04", "H 3.45 6.89 14.09", "H 4.03 5.28 15.99", "H 5.21 4.51 14.92", "H 5.23 7.48 15.77", "H 6.40 6.73 14.69", "H 7.07 5.13 16.55", "H 5.92 5.93 17.62", "H 8.32 7.31 16.26", "H 7.17 8.11 17.34", "H 8.98 5.74 18.13", "H 7.83 6.54 19.20", "H 9.09 8.71 18.92", "H 10.25 7.89 17.87", "H 10.89 6.36 19.75", "H 9.67 7.11 20.79", "H 12.10 8.57 19.59", "H 10.86 9.32 20.61", "H 12.72 7.00 21.47", "H 11.44 7.71 22.48", "H 3.05 -1.14 10.83"]}, "run_times": ["rev-vdW-DF2 relaxation of a molecule in VASP, with the learned potential PET-MAD-S choosing the steps, 4 runs (43 atoms): 434 to 1,027 s each on 32 vCPUs (AMD EPYC).", "single points of a molecule in VASP, in rev-vdW-DF2, optB88-vdW, BEEF-vdW (43 atoms): 532 s on 32 vCPUs (AMD EPYC).", "single points of a molecule in VASP, in r²SCAN+rVV10 (43 atoms): 418 s on 32 vCPUs (AMD EPYC).", "search over packings with the learned potential PET-MAD-S and D3, 11 runs (37 to 67 atoms): 210 to 734 s each on 16 vCPUs (AMD EPYC).", "rev-vdW-DF2 relaxation in VASP, with the learned potential PET-MAD-S choosing the steps, 9 runs (67 to 158 atoms): 451 to 15,584 s each on 32 vCPUs (AMD EPYC, Intel Xeon).", "rev-vdW-DF2 relaxation in VASP, with the learned potential PET-MAD-S choosing the steps, 2 runs (24 atoms): 1,365 to 2,266 s each on 16 vCPUs (AMD EPYC).", "single points in VASP, in rev-vdW-DF2, optB88-vdW, BEEF-vdW, 3 runs (67 to 158 atoms): 573 to 4,217 s each on 32 vCPUs (AMD EPYC).", "single points in VASP, in r²SCAN+rVV10, 4 runs (24 to 158 atoms): 212 to 3,255 s each on 32 vCPUs (AMD EPYC).", "single points in VASP, in rev-vdW-DF2, with spin, 2 runs (67 to 158 atoms): 502 to 2,949 s each on 32 vCPUs (AMD EPYC, Intel Xeon).", "single points in VASP, in rev-vdW-DF2, optB88-vdW, BEEF-vdW (24 atoms): 1,366 s on 16 vCPUs (AMD EPYC).", "search over packings with the learned potential PET-MAD-S and D3, 11 runs (98 to 158 atoms): 929 to 2,357 s each on 32 vCPUs (AMD EPYC, Intel Xeon)."]}